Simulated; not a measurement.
{"formula": "Y3Ni2Rh2Si4", "space_group": "Immm", "property": "plasma frequency and Fermi velocity", "method": {"name": "r²SCAN", "program": "The DFT code and BoltzTraP2 26.3.1", "known_error": "In our tests on 28 metals, its plasma frequencies missed the measured ones by 13% in the median and were mostly too high, most of all in the magnets Fe and FeSn, at 1.7 and 2.6 times the measured."}, "notes": ["BoltzTraP2 interpolated the bands from 507 irreducible k-points. The sums over the Fermi surface are at 300 K, without spin–orbit coupling. The plasma frequency is Drude's, unscreened. All electrons are taken to have one mean free path λ, which isn't calculated. Correlations that make electrons heavier are left out."], "values": {"plasma_frequency_eV": 3.25, "rms_fermi_velocity_1e5_m_per_s": 4.08, "resistivity_times_mean_free_path_1e-16_ohm_m2": 20.7, "lowest_plasma_frequency_eV": 2.95, "highest_plasma_frequency_eV": 3.67, "resistivity_times_mean_free_path_along_best_axis_1e-16_ohm_m2": 15.5, "resistivity_times_mean_free_path_along_worst_axis_1e-16_ohm_m2": 30.3}, "structure": {"cell": {"a": 4.022, "b": 4.036, "c": 23.309}, "sites": [["Y", "2a", 0, 0, 0], ["Y", "4j", 0.5, 0, 0.3561], ["Ni", "4j", 0.5, 0, 0.0971], ["Rh", "4i", 0, 0, 0.2492], ["Si", "4i", 0, 0, 0.4486], ["Si", "4j", 0.5, 0, 0.1942]], "relaxed_in": "r²SCAN", "starting_structure": "a guess, made by putting other elements into another crystal's structure, and relaxing or resizing it with learned potentials"}, "ground_state": {"method": "r²SCAN", "program": "dft", "energy_above_hull_meV_per_atom": 0, "magnetic_order": "none"}, "notes_on_the_results": {"notes": ["The plasma frequency is 3.67 eV along a, 3.06 along b and 2.95 along c, with a root mean square of 3.25. On their own k-mesh, these sums have 0.42 states per eV and atom at the Fermi level.", "The resistivity times λ is 15.5 × 10⁻¹⁶ Ω m² along a, 21.2 along b and 30.3 along c, with a harmonic mean of 20.7."]}, "run_times": {"this_property": ["r²SCAN single point with band energies, 5 runs (11 atoms, 240 k-points): from 9 s (bands at 186 k-points) to 28 s (bands at 320 k-points) on 16 vCPUs (AMD EPYC), summing to 88 s.", "BoltzTraP2, band interpolation and Boltzmann transport, 3 runs (11 atoms, 9 bands): from 3 s (86 irreducible k-points) to 5 s (507 irreducible k-points) on 4 vCPUs (AMD EPYC), summing to 12 s.", "Together these used 24 vCPU-minutes."]}}